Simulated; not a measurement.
{"reaction": "In(CH3O)Cl2 + CH3OH → In(CH3O)2Cl + HCl", "what": "Protolysis in the gas: the CH3O of CH3OH takes the place of Cl on In, and that leaves with its H.", "about": "One reaction of two uncharged molecules in the gas. The first is a precursor for atomic layer or chemical vapour deposition, a fragment of one or the product of its earlier exchanges, and the other a co-reactant, etchant, by-product or radical that it may meet. Such reactions run where doses overlap, and are only analogues of those on a surface. The reaction was listed by rule, so the same pair may react faster in another way, and its molecules may never have been made. Each is taken as a monomer, though some, such as BH3 and many of Al's, dimerise. Formulas show which atoms are joined, and no multiple bonds.", "method": {"program": "PySCF 2.15.1, in Gaussian basis sets with density fitting. Elements beyond Kr have scalar-relativistic core potentials, and lighter ones no relativity.", "search": "The learned potential OrbMol-v2 searched each molecule's shapes, conformers and spins. It sought the path from random guesses with the bonds half made, and by drawing the free molecules together, and followed each saddle down on both sides. Isomers of one complex are taken to interconvert freely.", "structures": "The lowest few forms of each molecule and the lowest path's saddles were relaxed in ωB97X-D3(BJ), in def2-TZVP with def2-SVP on C and H. So were that path's intermediates, and the reactants' complex and the deepest one where the potential binds them by over 34 kJ/mol, in one whole spin. That functional also gave the harmonic vibrations (by finite differences), the dipoles, the Mayer bond orders and the Hirshfeld charges, whose free atoms are spherical, spin-restricted Hartree–Fock ones.", "energies": "Single points on those structures in def2-TZVPD, with no counterpoise correction. ωB97M-V is the main method, and each molecule has the spin that is lowest in it. Open shells are unrestricted, and so is a singlet saddle, pair's complex or molecule with a partly filled d shell, where ωB97X-D3(BJ) finds that lower. Those states were tested for stability only in that functional, from which the others start. The d⁰ molecules of Cr, Ru and Os were tested too, unless a doubt says otherwise, but are taken as open shells only where all four functionals prefer that by 8 kJ/mol or more, since exact exchange favours it. Other singlet molecules are restricted and untested. r²SCAN has no exact exchange, and usually puts barriers too low. Spin–orbit coupling is left out, but for the levels of free O, OH and halogen atoms, which are from separate first-order PBE0 runs in our DFT code.", "CCSD(T)": "On restricted Hartree–Fock orbitals with a frozen core, in def2-TZVPP, plus MP2's change on going to def2-QZVPP. It isn't extrapolated to a complete basis. Transition metals' outer s and p shells, and the d shells of Ga to Br and In to I, are correlated in these valence bases with no counterpoise correction, which overbinds their saddles and complexes (by up to 26 kJ/mol, or 39%, in a few tests in MP2).", "thermal_terms": "Ideal gases at 1 bar, of rigid rotors with unscaled harmonic vibrations, each in one conformer. The entropy of modes under about 100 cm⁻¹ is damped by Grimme's formula. All the methods share these terms.", "rates": "Transition-state theory from the free reactants over each saddle, with Eckart's tunnelling. That is in series with their meeting, as hard spheres 5 Å across, and with the products' parting, by detailed balance with such a meeting (or for a single product, with its falling apart at kT/h). They're forward rates, in the limit of high pressure, with any complex in a steady state. An error of 10 kJ/mol changes one eightfold at 300 °C. The shared entropies' error can be tenfold too, and isn't in the spread."}, "known_errors": ["Against measurements on small molecules, ωB97M-V missed three of our five marks. Its reaction enthalpies are off by 7 kJ/mol on average (8%) in 27 cases with no transition metal, which passed, and by 20 (24%) in 14 with one, which missed. Its 16 rates of abstraction are off threefold on average, which passed. Its 12 other rates are off twentyfold, and their changes between like cases by 106%, which missed. The worst are its only two of transition metals: Ti(NMe2)4 with NH3 is ten million times too slow, for no known reason, and Fe(CO)4 with H2, which changes spin, 20,000 times too fast. Its 20 activation energies are off by 7 kJ/mol (42%), which missed. In that order CCSD(T), which lacks that Ti case, is off by 6%, 16%, elevenfold, eightfold and 21%. Four more cases have no calculated rate. Nearly all the rates are of silanes and germanes, and none is of Mo, W, Ru, Rh or Ir, nor of an exchange between centres, a silylation, an addition to an oxo or a transfer of O.", "In 47 random cases with a rate, most of them small, a separate search from other random starts gave one over ten times higher in 1 (2%), by 300,000 times, and over ten times lower in 2.", "DFT refines only the potential's lowest saddle for a stage, unless that fails. "], "molecules": {"In(CH3O)Cl2": {"spin": "singlet", "reacting_bonds": ["In–Cl 2.30 Å, order 1.03"], "charges_e": ["In +0.72"], "dipole_D": 1.52, "symmetry_number": 1}, "CH3OH": {"spin": "singlet", "reacting_bonds": ["H–O 0.96 Å, order 0.98"], "dipole_D": 1.78, "symmetry_number": 1}, "In(CH3O)2Cl": {"spin": "singlet", "reacting_bonds": ["In–O 1.95 Å, order 1.00"], "charges_e": ["In +0.78"], "dipole_D": 0.31, "symmetry_number": 2}, "HCl": {"spin": "singlet", "reacting_bonds": ["H–Cl 1.28 Å, order 0.99"], "dipole_D": 1.26, "symmetry_number": 1}}, "reaction_enthalpy_at_298_K_kJ_mol": {"ωB97M-V": 84.8, "PW6B95-D3(BJ)": 86.9, "PBE0-D3(BJ)": 87.8, "r²SCAN-D4": 81.5, "CCSD(T)": 79.3, "range": "8.5 kJ/mol, 10% of their mean size", "signs": "agree"}, "of_which_zero_point_kJ_mol": -11.6, "reaction_entropy_at_298_K_J_mol_K": -16.1, "ωB97M-V_reaction_free_energy_at_1_bar_kJ_mol": {"100 °C": 91.3, "200 °C": 93.5, "300 °C": 95.7, "400 °C": 97.8}, "paths": [{"whole_spin": "singlet", "tries": 72, "path": "The lowest found. A lower one may exist.", "stages": [{"no_barrier": "On the potential the free products can fall together into the reactants' complex with no barrier. ωB97X-D3(BJ) single points at 22 places on that approach, from +1 to -196 kJ/mol over those molecules in their lowest spins, show none over 4 kJ/mol, though one between two of them wouldn't show, and that functional and basis tend to bind more than ωB97M-V does."}], "lowest_complexes_found": [{"what": "the reactants' complex", "enthalpy_over_the_free_reactants_at_298_K_kJ_mol": {"ωB97M-V": -85.8, "PW6B95-D3(BJ)": -76.0, "PBE0-D3(BJ)": -79.3, "r²SCAN-D4": -84.2, "range": "9.8 kJ/mol, 12% of their mean size", "signs": "agree"}, "entropy_at_298_K_J_mol_K": -151.4, "parting": ["In–Cl 2.32 Å, order 0.98", "H–O 0.97 Å, order 0.95"], "forming": ["In–O 2.27 Å, order 0.29", "H–Cl 3.57 Å, order 0.00"], "charge_on_the_first_reactants_atoms_e": -0.24}]}], "rates": {"no_saddle": "The methods enter only by the reaction's free energy, so their agreement says nothing of the rate's error.", "°C": [100, 200, 300, 400], "log10_rate_constant_cm3_per_molecule_and_s": {"ωB97M-V": [-22.2, -19.7, -18.0, -16.9], "PW6B95-D3(BJ)": [-22.5, -19.9, -18.2, -17.0], "PBE0-D3(BJ)": [-22.6, -20.0, -18.3, -17.1], "r²SCAN-D4": [-21.7, -19.3, -17.7, -16.6], "CCSD(T)": [-21.4, -19.1, -17.5, -16.4], "range": [1.2, 0.9, 0.8, 0.7]}, "ωB97M-V_log10_chance_per_collision": [-12.8, -10.3, -8.7, -7.6], "ωB97M-V_limited_at_300_°C_by": "the products' parting, so this is only a ceiling, and the need to line up can make the real rate far lower"}, "run_times": ["search over shapes, conformers and spins, with the learned potential OrbMol-v2, 4 runs (2 to 12 atoms): 10 to 36 s each on 4 vCPUs (AMD EPYC).", "ωB97X-D3(BJ) relaxations and vibrations, and single points in four functionals, in PySCF, 2 runs (8 to 12 atoms): 131 to 609 s each on 8 vCPUs (AMD EPYC).", "ωB97X-D3(BJ) relaxations and vibrations, and single points in four functionals, in PySCF, 2 runs (2 to 6 atoms): 8 to 31 s each on 4 vCPUs (AMD EPYC).", "search for a reaction's path, with the learned potential OrbMol-v2 (14 atoms): 230 s on 16 vCPUs (Intel Xeon).", "ωB97X-D3(BJ) single points along a path, in PySCF (14 atoms): 320 s on 8 vCPUs (AMD EPYC).", "ωB97X-D3(BJ) relaxation of a complex, its vibrations, and single points in four functionals, in PySCF (14 atoms): 1,103 s on 8 vCPUs (AMD EPYC).", "CCSD(T) in a triple-zeta basis, and MP2 in that and a quadruple-zeta one, in PySCF (8 atoms): 319 s on 8 vCPUs (AMD EPYC).", "CCSD(T) in a triple-zeta basis, and MP2 in that and a quadruple-zeta one, in PySCF, 2 runs (2 to 6 atoms): 4 to 21 s each on 4 vCPUs (AMD EPYC).", "CCSD(T) in a triple-zeta basis, and MP2 in that and a quadruple-zeta one, in PySCF (12 atoms): 996 s on 16 vCPUs (AMD EPYC)."]}